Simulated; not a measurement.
{"series": "Diffusion of the Mo interstitial along grain boundaries of MoSi2 (C11b)", "what_changes": "the boundary", "about": "These values are gathered from the members' own records, and the series may have further members that aren't given here. A pair of members is compared in the methods that have both. The methods disagree on it if two put it in opposite orders, each by more than any stated margin, and it's otherwise too close to tell if one is within that margin. Signs are counted likewise. A percentage is null where the mean size is within the margin. Agreement between methods doesn't show that they're right.", "quantities": [{"quantity": "migration barrier in the easiest direction, in eV", "methods_and_checks": ["r²SCAN forms and saddles in the DFT code, from a learned potential's search, with the other methods as single points on those structures, scaled to their own lattices. They're at 0 K, with one defect in a small periodic cell. Each migration barrier counts from the lowest state in its own cell, so a boundary that binds the mover can have a higher one than the crystal and still carry more. A migration barrier leaves out the cost of forming the defect. Antisites weren't sought beside a guest, while one of the host's own defects stands for any small group that was found with that atom less or more. Too few measurements could be compared to pass or fail our migration barriers in conducting compounds. The mean error of r²SCAN was 1.56 eV for 3 loosely measured activation energies of guests in films of TiN (205% of their size, with all of ours too high). Such measurements disagree widely, and a film may have open gaps between its grains."], "members": [{"member": "(103)[010] symmetric tilt boundary", "r²SCAN": 1.58, "PBEsol": 1.54, "RPBE": 1.51}, {"member": "(211) twin boundary", "note": "At the boundary its lowest form is Mo on Si and what that has displaced, which in r²SCAN is 0.22 eV under the lowest listed one with no antisite. For the Mo interstitial, at the boundary: its lowest form has an atom on another element's site, and might come apart. For the Mo interstitial, at the boundary: its highest hop along [1-20] moves 4 atoms at once, by 7.6 Å in all, in a cell only 8.4 Å wide, so its barrier may depend on that width.", "r²SCAN": 2.38, "PBEsol": 2.4, "RPBE": 2.26}, {"member": "(112)[1-10] symmetric tilt boundary", "r²SCAN": 2.31, "PBEsol": 2.41, "RPBE": 2.2}, {"member": "(114)[1-10] symmetric tilt boundary", "note": "For the Mo interstitial, at the boundary: its route along [1-10] passes a form with an atom on another element's site, and such routes weren't sought systematically.", "r²SCAN": 2.38, "PBEsol": 2.3, "RPBE": 2.23}], "agreement": {"margin": 0.05, "all methods": {"on_each_member's_sign": {"agree": 4, "disagree": 0}, "on_each_pair's_order": {"agree": 3, "too_close_to_tell": 2}}, "PBEsol against r²SCAN": {"on_each_member's_sign": {"agree": 4, "disagree": 0}, "on_each_pair's_order": {"agree": 3, "too_close_to_tell": 2}, "mean_difference": 0.0, "mean_absolute_difference_as_percent_of_the_mean_size": 2.8, "mean_absolute_difference_in_changes_between_members_as_percent_of_their_mean_size": 24.3}, "RPBE against r²SCAN": {"on_each_member's_sign": {"agree": 4, "disagree": 0}, "on_each_pair's_order": {"agree": 4, "disagree": 0, "too_close_to_tell": 2}, "mean_difference": -0.112, "mean_absolute_difference_as_percent_of_the_mean_size": 5.2, "mean_absolute_difference_in_changes_between_members_as_percent_of_their_mean_size": 10.1}}}, {"quantity": "segregation energy of the lowest state, in eV (negative where it's bound)", "methods_and_checks": ["r²SCAN forms and saddles in the DFT code, from a learned potential's search, with the other methods as single points on those structures, scaled to their own lattices. They're at 0 K, with one defect in a small periodic cell. Each migration barrier counts from the lowest state in its own cell, so a boundary that binds the mover can have a higher one than the crystal and still carry more. A migration barrier leaves out the cost of forming the defect. Antisites weren't sought beside a guest, while one of the host's own defects stands for any small group that was found with that atom less or more. Too few measurements could be compared to pass or fail our migration barriers in conducting compounds. The mean error of r²SCAN was 1.56 eV for 3 loosely measured activation energies of guests in films of TiN (205% of their size, with all of ours too high). Such measurements disagree widely, and a film may have open gaps between its grains. The perfect crystal's energy, from which a segregation energy counts, is corrected to a cell of 432 sites, by a method's own change there, or else by that of r²SCAN (or RPBE, for RPBE+D4). In MoSi2 and WSi2 a defect's energy can converge slowly with the cell's size. So a weak binding's sign may differ at a lower coverage. "], "members": [{"member": "(103)[010] symmetric tilt boundary", "r²SCAN": -2.17, "PBEsol": -2.17, "RPBE": -2.12}, {"member": "(211) twin boundary", "note": "At the boundary its lowest form is Mo on Si and what that has displaced, which in r²SCAN is 0.22 eV under the lowest listed one with no antisite. For the Mo interstitial, at the boundary: its lowest form has an atom on another element's site, and might come apart. For the Mo interstitial, at the boundary: its highest hop along [1-20] moves 4 atoms at once, by 7.6 Å in all, in a cell only 8.4 Å wide, so its barrier may depend on that width.", "r²SCAN": -4.82, "PBEsol": -4.9, "RPBE": -4.58}, {"member": "(112)[1-10] symmetric tilt boundary", "r²SCAN": -5.55, "PBEsol": -5.86, "RPBE": -5.33}, {"member": "(114)[1-10] symmetric tilt boundary", "note": "For the Mo interstitial, at the boundary: its route along [1-10] passes a form with an atom on another element's site, and such routes weren't sought systematically.", "r²SCAN": -5.23, "PBEsol": -5.32, "RPBE": -5.01}], "agreement": {"margin": 0.05, "all methods": {"on_each_member's_sign": {"agree": 4, "disagree": 0}, "on_each_pair's_order": {"agree": 6, "disagree": 0}}, "PBEsol against r²SCAN": {"on_each_member's_sign": {"agree": 4, "disagree": 0}, "on_each_pair's_order": {"agree": 6, "disagree": 0}, "mean_difference": -0.12, "mean_absolute_difference_as_percent_of_the_mean_size": 2.7, "mean_absolute_difference_in_changes_between_members_as_percent_of_their_mean_size": 8.9}, "RPBE against r²SCAN": {"on_each_member's_sign": {"agree": 4, "disagree": 0}, "on_each_pair's_order": {"agree": 6, "disagree": 0}, "mean_difference": 0.183, "mean_absolute_difference_as_percent_of_the_mean_size": 4.1, "mean_absolute_difference_in_changes_between_members_as_percent_of_their_mean_size": 5.4}}}, {"quantity": "migration barrier in the easiest direction less the perfect crystal's, in eV", "methods_and_checks": ["r²SCAN forms and saddles in the DFT code, from a learned potential's search, with the other methods as single points on those structures, scaled to their own lattices. They're at 0 K, with one defect in a small periodic cell. Each migration barrier counts from the lowest state in its own cell, so a boundary that binds the mover can have a higher one than the crystal and still carry more. A migration barrier leaves out the cost of forming the defect. Antisites weren't sought beside a guest, while one of the host's own defects stands for any small group that was found with that atom less or more. Too few measurements could be compared to pass or fail our migration barriers in conducting compounds. The mean error of r²SCAN was 1.56 eV for 3 loosely measured activation energies of guests in films of TiN (205% of their size, with all of ours too high). Such measurements disagree widely, and a film may have open gaps between its grains."], "members": [{"member": "(103)[010] symmetric tilt boundary"}, {"member": "(211) twin boundary", "note": "At the boundary its lowest form is Mo on Si and what that has displaced, which in r²SCAN is 0.22 eV under the lowest listed one with no antisite. For the Mo interstitial, at the boundary: its lowest form has an atom on another element's site, and might come apart. For the Mo interstitial, at the boundary: its highest hop along [1-20] moves 4 atoms at once, by 7.6 Å in all, in a cell only 8.4 Å wide, so its barrier may depend on that width."}, {"member": "(112)[1-10] symmetric tilt boundary"}, {"member": "(114)[1-10] symmetric tilt boundary", "note": "For the Mo interstitial, at the boundary: its route along [1-10] passes a form with an atom on another element's site, and such routes weren't sought systematically."}]}, {"quantity": "activation energy of that mover's dilute flux in the easiest direction less the perfect crystal's, in eV (with the segregation energy counted)", "methods_and_checks": ["r²SCAN forms and saddles in the DFT code, from a learned potential's search, with the other methods as single points on those structures, scaled to their own lattices. They're at 0 K, with one defect in a small periodic cell. Each migration barrier counts from the lowest state in its own cell, so a boundary that binds the mover can have a higher one than the crystal and still carry more. A migration barrier leaves out the cost of forming the defect. Antisites weren't sought beside a guest, while one of the host's own defects stands for any small group that was found with that atom less or more. Too few measurements could be compared to pass or fail our migration barriers in conducting compounds. The mean error of r²SCAN was 1.56 eV for 3 loosely measured activation energies of guests in films of TiN (205% of their size, with all of ours too high). Such measurements disagree widely, and a film may have open gaps between its grains. The perfect crystal's energy, from which a segregation energy counts, is corrected to a cell of 432 sites, by a method's own change there, or else by that of r²SCAN (or RPBE, for RPBE+D4). In MoSi2 and WSi2 a defect's energy can converge slowly with the cell's size. So a weak binding's sign may differ at a lower coverage. "], "members": [{"member": "(103)[010] symmetric tilt boundary", "r²SCAN": -1.97, "PBEsol": -1.86, "RPBE": -1.87}, {"member": "(211) twin boundary", "note": "At the boundary its lowest form is Mo on Si and what that has displaced, which in r²SCAN is 0.22 eV under the lowest listed one with no antisite. For the Mo interstitial, at the boundary: its lowest form has an atom on another element's site, and might come apart. For the Mo interstitial, at the boundary: its highest hop along [1-20] moves 4 atoms at once, by 7.6 Å in all, in a cell only 8.4 Å wide, so its barrier may depend on that width.", "r²SCAN": -3.82, "PBEsol": -3.74, "RPBE": -3.57}, {"member": "(112)[1-10] symmetric tilt boundary", "r²SCAN": -4.63, "PBEsol": -4.67, "RPBE": -4.39}, {"member": "(114)[1-10] symmetric tilt boundary", "note": "For the Mo interstitial, at the boundary: its route along [1-10] passes a form with an atom on another element's site, and such routes weren't sought systematically.", "r²SCAN": -4.23, "PBEsol": -4.25, "RPBE": -4.04}], "agreement": {"margin": 0.05, "all methods": {"on_each_member's_sign": {"agree": 4, "disagree": 0}, "on_each_pair's_order": {"agree": 6, "disagree": 0}}, "PBEsol against r²SCAN": {"on_each_member's_sign": {"agree": 4, "disagree": 0}, "on_each_pair's_order": {"agree": 6, "disagree": 0}, "mean_difference": 0.0325, "mean_absolute_difference_as_percent_of_the_mean_size": 1.7, "mean_absolute_difference_in_changes_between_members_as_percent_of_their_mean_size": 6.6}, "RPBE against r²SCAN": {"on_each_member's_sign": {"agree": 4, "disagree": 0}, "on_each_pair's_order": {"agree": 6, "disagree": 0}, "mean_difference": 0.195, "mean_absolute_difference_as_percent_of_the_mean_size": 5.3, "mean_absolute_difference_in_changes_between_members_as_percent_of_their_mean_size": 6.0}}}]}